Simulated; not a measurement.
{"material": "R-3m AgScO₂(0001) on Pna2₁ BeSiN₂(100)", "family": "junctions of semiconductors and insulators", "design": {"substrate": "BeSiN2", "film": "AgScO2", "fit": 1}, "method": "One abrupt interface between two stoichiometric slabs in vacuum, at 0 K, with the film strained to the substrate. Indices are on the axes of each space group's standard setting. Each crystal was relaxed beforehand in r²SCAN+rVV10 in VASP. The learned potential PET-MAD ranked its faces and endings, and with D3 chose the arrangement, and but for magnetic metals and some other magnets set the film's thinning and inner displacements and each slab's far face, which DFT holds as they are. r²SCAN+rVV10 in our DFT code (PAW, 480 eV, dipole correction) relaxed up to 6 Å on each side of the interface, and the same atoms of each slab alone, for up to three pairs of endings. The values are those of the pair with the highest work of separation less the cost of its two cuts, which is the potential's less what the bare slabs gain in DFT. Band edges are those of the unstrained bulk crystals in HSE06, plus any spin–orbit shift from r²SCAN in VASP, lined up by the atoms' potentials in each slab's middle, and followed to the interface along any field there.", "check_against_measurements": {"summary": "The valence offsets were compared with published measurements on 103 pairs, whatever face was measured, and the conduction offsets on 40, many of them derived from measured gaps. They were 0.91 and 0.93 eV off (root mean square). Half of the valence offsets were within 0.38 eV, but 19 missed by over 1 eV, and the worst by 3.9 eV. Sorted afterwards, those with a face that is said to be made neutral by a partly filled plane, or with a warning of a field, did no better than predicting no change, and those with a gap of over 6 eV were about 1.2 eV off. The work and the dipole are unchecked. About a fifth of the library was added after this comparison: most of its magnets, ordered alloys and semimetals, every crystal of over 24 atoms, and those with Pr, Nd or a noble gas.", "properties": {"valence offset": {"bar": "missed, with a mean error in a change of 0.92 eV, against a bar of 0.35 and 1.76 for predicting no change", "least_change_taken_as_resolved": "0.95 eV"}, "conduction offset": {"bar": "missed, with a mean error in a change of 0.70 eV, against a bar of 0.35 and 1.42 for predicting no change", "least_change_taken_as_resolved": "0.95 eV"}}}, "known_limit": "Our DFT code often warns that a k-mesh, which is shifted off Γ, lacks the crystal's symmetry. For 107 bulk crystals with that warning, the HSE06 gaps were within 0.1 eV of VASP's. Its effect on the slabs is untested.", "warnings": ["Nothing tests how far the two crystals would react in time, or whether this interface could be grown. Other faces, endings or oxygen contents can give very different values."], "caution": "Some of these results are doubtful; see the notes after them.", "substrate": {"formula": "BeSiN2", "space_group": "Pna2_1", "lattice_lengths_A": [4.969, 5.739, 4.672], "face": "(100)", "cells_in_the_ending": 1, "outer_planes_before_relaxing": "BeSiN₂, BeSiN₂ at 0.8 Å, BeSiN₂ at 2.5 Å", "on_the_relaxed_bare_face": "each element's outermost atom lies at a depth of 0.0 Å for N, 0.2 Å for Be and 0.2 Å for Si", "hse06_gap_eV": 6.5, "r2scan_rvv10_gap_without_spin_orbit_coupling_eV": 5.76, "spin_orbit_coupling_included": false, "bare_ionisation_energy_eV": 7.56, "bare_electron_affinity_eV": 1.06}, "film": {"formula": "AgScO2", "space_group": "R-3m", "lattice_lengths_A": [3.199, 3.199, 18.572], "face": "(0001)", "cells_in_the_ending": 2, "outer_planes_before_relaxing": "Ag, O₂ at 2.1 Å", "on_the_relaxed_bare_face": "each element's outermost atom lies at a depth of 0.0 Å for Ag, 1.4 Å for O and 2.4 Å for Sc", "note": "The lattice lengths are the unstrained crystal's, and the bare levels the strained film's.", "hse06_gap_eV": 3.52, "r2scan_rvv10_gap_without_spin_orbit_coupling_eV": 2.52, "spin_orbit_coupling_included": true, "bare_ionisation_energy_eV": 4.65, "bare_electron_affinity_eV": 1.13}, "fit": "6 cells of AgScO₂(0001) on 2 of BeSiN₂(100), with [1-100] along [010], in 53.6 Å² and 184 atoms; the film is strained by +3.6% and −2.6% in the plane and +0.0% along its normal", "values": {"valence_offset_eV": 2.28, "conduction_offset_eV": -0.7, "work_of_separation_J_per_m2": 1.53, "shortest_distance_across_A": 2.11, "interface_dipole_eV": -0.62, "alignment": "straddling (type I), with the lower conduction edge in AgScO₂ and the higher valence edge in AgScO₂"}, "standard_errors": {}, "definitions": {"valence_offset_eV": "The film's valence edge less the substrate's.", "conduction_offset_eV": "The film's conduction edge less the substrate's.", "work_of_separation_J_per_m2": "The energy to part the interface into two relaxed slabs, with the film still strained.", "shortest_distance_across_A": "The shortest distance between an atom of the substrate and one of the film.", "interface_dipole_eV": "How far joining raises the film's levels against the substrate's, from where a common vacuum level puts them."}, "search": ["the learned potential PET-MAD, with D3's dispersion, relaxed 32 placings, and has a work of separation of 1.59 J/m² for this one", "BeSiN₂ ends, before relaxing and in one cell of its face, in BeSiN₂, BeSiN₂ at 0.8 Å, BeSiN₂ at 2.5 Å", "AgScO₂(0001) is made neutral by a partly filled outer plane, and ends, before relaxing and in 2 cells of its face, in Ag, O₂ at 2.1 Å"], "other_endings": [], "bonding": "shortest distance across 2.11 Å (Ag–N, the film's atom first); contacts within 1.17 times their covalent radii and 0.7 Å of both atoms' shortest: Ag–N 5.6 per nm² at 2.11–2.23 Å, Ag–Be 3.7 per nm² at 2.37–2.74 Å, Ag–Si 1.9 per nm² at 2.47 Å", "structure": {"cell_A": [[0.0, 5.739, 0.0], [-9.344, 0.0, 0.0], [0.0, 0.0, 48.0]], "symbols": "N Si Be N N Be Si N Si N Be N N Be Si N Si N Be N N Be Si N N Si Be N N Be Si N Si N Be N N Be Si N Si N Be N N Be Si N Si N Be N N Be Si N N Si Be N N Be Si N Si N Be N N Be Si N Si N Be N N Be Si N N Si Be N N Be Si N Si N Be N N Be Si N Si N Be N N Be Si N Si N Be N N Be Si N Ag O O Sc Sc O O Ag Ag O O Sc Sc O O Ag Ag O O Sc Sc O O Ag Ag O O Sc Sc O O Ag Ag O O Sc Sc O O Ag Ag O O Sc Sc O O Ag Ag O O Sc Sc O O Ag Ag O O Sc Sc O O Ag Ag O O Sc Sc O O Ag", "substrate_atoms": 112, "positions_from_the_learned_potential_A": [[-4.04, 5.06, 6.54], [-2.45, 2.17, 6.77], [-2.5, 5.04, 6.76], [-4.07, 2.18, 6.56], [-1.71, 3.61, 7.2], [-4.65, 0.68, 7.18], [-4.62, 3.68, 7.24], [-1.75, 0.73, 7.33], [-2.34, 0.71, 9.02], [-4.11, 3.6, 8.97], [-2.37, 3.6, 9.08], [-4.07, 0.72, 9.05], [-1.73, 5.03, 9.79], [-4.66, 2.16, 9.79], [-4.65, 5.02, 9.81], [-1.77, 2.14, 9.81], [-2.33, 2.15, 11.46], [-4.11, 5.0, 11.46], [-2.33, 5.02, 11.47], [-4.08, 2.17, 11.49], [-1.75, 3.57, 12.27], [-4.67, 0.72, 12.29], [-4.67, 3.59, 12.3], [-1.77, 0.74, 12.3], [-4.11, 3.6, 13.94], [-2.33, 0.72, 13.94], [-2.33, 3.59, 13.95], [-4.08, 0.7, 13.97], [-1.75, 5.04, 14.76], [-4.67, 2.15, 14.78], [-4.67, 5.02, 14.79], [-1.77, 2.13, 14.79], [-2.33, 2.15, 16.43], [-4.11, 5.0, 16.43], [-2.33, 5.02, 16.44], [-4.08, 2.17, 16.46], [-1.75, 3.57, 17.24], [-4.67, 0.72, 17.26], [-4.67, 3.59, 17.27], [-1.77, 0.74, 17.27], [-2.31, 0.73, 18.92], [-4.1, 3.6, 18.92], [-2.31, 3.58, 18.93], [-4.07, 0.71, 18.95], [-1.73, 5.03, 19.69], [-4.7, 2.15, 19.65], [-4.67, 5.02, 19.71], [-1.77, 2.14, 19.76], [-2.26, 2.13, 21.48], [-4.08, 5.0, 21.38], [-2.27, 5.03, 21.44], [-4.03, 2.17, 21.54], [-1.68, 3.59, 22.16], [-4.76, 0.71, 21.96], [-4.75, 3.6, 22.03], [-1.71, 0.69, 22.16], [-8.72, 5.06, 6.54], [-7.12, 2.17, 6.77], [-7.17, 5.04, 6.76], [-8.74, 2.18, 6.56], [-6.38, 3.61, 7.2], [-9.33, 0.68, 7.18], [-9.3, 3.68, 7.24], [-6.42, 0.73, 7.33], [-7.01, 0.71, 9.02], [-8.79, 3.6, 8.97], [-7.04, 3.6, 9.08], [-8.74, 0.72, 9.05], [-6.41, 5.03, 9.79], [-9.33, 2.16, 9.79], [-9.32, 5.02, 9.81], [-6.44, 2.14, 9.81], [-7.01, 2.15, 11.46], [-8.78, 5.0, 11.46], [-7.01, 5.02, 11.47], [-8.75, 2.17, 11.49], [-6.42, 3.57, 12.27], [-9.34, 0.72, 12.29], [-9.34, 3.59, 12.3], [-6.44, 0.74, 12.3], [-8.78, 3.6, 13.94], [-7.01, 0.72, 13.94], [-7.01, 3.59, 13.95], [-8.75, 0.7, 13.97], [-6.42, 5.04, 14.76], [-9.34, 2.15, 14.78], [-9.34, 5.02, 14.79], [-6.44, 2.13, 14.79], [-7.01, 2.15, 16.43], [-8.78, 5.0, 16.43], [-7.01, 5.02, 16.44], [-8.75, 2.17, 16.46], [-6.42, 3.57, 17.24], [-9.34, 0.72, 17.26], [-9.34, 3.59, 17.27], [-6.44, 0.74, 17.27], [-7.0, 0.72, 18.91], [-8.77, 3.6, 18.91], [-7.0, 3.58, 18.91], [-8.75, 0.7, 18.95], [-6.41, 5.03, 19.7], [-0.02, 2.16, 19.7], [-0.0, 5.01, 19.73], [-6.44, 2.14, 19.76], [-6.99, 2.08, 21.43], [-8.74, 5.03, 21.39], [-7.0, 5.06, 21.42], [-8.73, 2.15, 21.5], [-6.42, 3.57, 22.2], [-0.13, 0.72, 21.95], [-0.01, 3.61, 22.21], [-6.37, 0.68, 22.11], [-9.11, 2.59, 41.46], [-9.11, 4.33, 40.0], [-1.32, 1.5, 40.09], [-9.11, 0.49, 39.09], [-1.33, 3.41, 38.94], [-9.11, 2.38, 37.99], [-1.32, 5.31, 38.0], [-1.33, 5.3, 35.94], [-9.11, 2.43, 35.94], [-1.33, 5.32, 33.87], [-9.11, 2.45, 33.87], [-1.33, 1.48, 32.85], [-9.11, 4.35, 32.85], [-1.33, 3.37, 31.82], [-9.11, 0.51, 31.82], [-9.11, 0.52, 29.75], [-1.33, 3.39, 29.75], [-9.11, 0.53, 27.71], [-1.31, 3.41, 27.68], [-9.12, 2.4, 26.61], [-1.32, 5.32, 26.69], [-9.06, 4.31, 25.59], [-1.33, 1.44, 25.69], [-7.71, 3.85, 24.03], [-2.88, 2.59, 41.46], [-2.88, 4.33, 40.0], [-4.44, 1.5, 40.09], [-2.88, 0.49, 39.09], [-4.44, 3.41, 38.94], [-2.88, 2.38, 37.99], [-4.44, 5.31, 38.0], [-4.44, 5.3, 35.94], [-2.88, 2.43, 35.94], [-4.44, 5.32, 33.87], [-2.88, 2.45, 33.87], [-4.44, 1.48, 32.85], [-2.88, 4.35, 32.85], [-4.44, 3.37, 31.82], [-2.88, 0.51, 31.82], [-2.88, 0.52, 29.75], [-4.44, 3.39, 29.75], [-2.88, 0.54, 27.7], [-4.42, 3.41, 27.7], [-2.86, 2.45, 26.58], [-4.44, 5.29, 26.7], [-2.9, 4.38, 25.66], [-4.46, 1.45, 25.68], [-2.54, 0.02, 24.03], [-6.0, 2.59, 41.46], [-6.0, 4.33, 40.0], [-7.55, 1.5, 40.09], [-6.0, 0.49, 39.09], [-7.56, 3.41, 38.94], [-6.0, 2.38, 37.99], [-7.55, 5.31, 38.0], [-7.56, 5.3, 35.94], [-6.0, 2.43, 35.94], [-7.56, 5.32, 33.87], [-6.0, 2.45, 33.87], [-7.56, 1.48, 32.85], [-6.0, 4.35, 32.85], [-7.56, 3.37, 31.82], [-6.0, 0.51, 31.82], [-6.0, 0.52, 29.75], [-7.56, 3.39, 29.75], [-5.99, 0.54, 27.72], [-7.58, 3.42, 27.72], [-6.01, 2.47, 26.73], [-7.55, 5.34, 26.71], [-6.04, 4.34, 25.65], [-7.52, 1.49, 25.68], [-5.77, 0.88, 24.12]], "relaxed_positions_A": [[-4.04, 5.06, 6.54], [-2.45, 2.17, 6.77], [-2.5, 5.04, 6.76], [-4.07, 2.18, 6.56], [-1.71, 3.61, 7.2], [-4.65, 0.68, 7.18], [-4.62, 3.68, 7.24], [-1.75, 0.73, 7.33], [-2.34, 0.71, 9.02], [-4.11, 3.6, 8.97], [-2.37, 3.6, 9.08], [-4.07, 0.72, 9.05], [-1.73, 5.03, 9.79], [-4.66, 2.16, 9.79], [-4.65, 5.02, 9.81], [-1.77, 2.14, 9.81], [-2.33, 2.15, 11.46], [-4.11, 5.0, 11.46], [-2.33, 5.02, 11.47], [-4.08, 2.17, 11.49], [-1.75, 3.57, 12.27], [-4.67, 0.72, 12.29], [-4.67, 3.59, 12.3], [-1.77, 0.74, 12.3], [-4.11, 3.6, 13.94], [-2.33, 0.72, 13.94], [-2.33, 3.59, 13.95], [-4.08, 0.7, 13.97], [-1.75, 5.04, 14.76], [-4.67, 2.15, 14.78], [-4.67, 5.02, 14.79], [-1.77, 2.13, 14.79], [-2.33, 2.15, 16.43], [-4.11, 5.0, 16.43], [-2.33, 5.02, 16.44], [-4.08, 2.17, 16.46], [-1.75, 3.57, 17.24], [-4.67, 0.72, 17.26], [-4.67, 3.59, 17.27], [-1.77, 0.74, 17.27], [-2.31, 0.73, 18.93], [-4.1, 3.6, 18.91], [-2.32, 3.58, 18.94], [-4.08, 0.72, 18.95], [-1.74, 5.03, 19.69], [-4.69, 2.16, 19.7], [-4.67, 5.02, 19.72], [-1.78, 2.15, 19.77], [-2.26, 2.14, 21.49], [-4.08, 5.0, 21.38], [-2.27, 5.03, 21.46], [-4.04, 2.18, 21.51], [-1.67, 3.59, 22.16], [-4.75, 0.71, 22.01], [-4.74, 3.61, 22.07], [-1.71, 0.7, 22.16], [-8.72, 5.06, 6.54], [-7.12, 2.17, 6.77], [-7.17, 5.04, 6.76], [-8.74, 2.18, 6.56], [-6.38, 3.61, 7.2], [-9.33, 0.68, 7.18], [-9.3, 3.68, 7.24], [-6.42, 0.73, 7.33], [-7.01, 0.71, 9.02], [-8.79, 3.6, 8.97], [-7.04, 3.6, 9.08], [-8.74, 0.72, 9.05], [-6.41, 5.03, 9.79], [-9.33, 2.16, 9.79], [-9.32, 5.02, 9.81], [-6.44, 2.14, 9.81], [-7.01, 2.15, 11.46], [-8.78, 5.0, 11.46], [-7.01, 5.02, 11.47], [-8.75, 2.17, 11.49], [-6.42, 3.57, 12.27], [-9.34, 0.72, 12.29], [-9.34, 3.59, 12.3], [-6.44, 0.74, 12.3], [-8.78, 3.6, 13.94], [-7.01, 0.72, 13.94], [-7.01, 3.59, 13.95], [-8.75, 0.7, 13.97], [-6.42, 5.04, 14.76], [-9.34, 2.15, 14.78], [-9.34, 5.02, 14.79], [-6.44, 2.13, 14.79], [-7.01, 2.15, 16.43], [-8.78, 5.0, 16.43], [-7.01, 5.02, 16.44], [-8.75, 2.17, 16.46], [-6.42, 3.57, 17.24], [-9.34, 0.72, 17.26], [-9.34, 3.59, 17.27], [-6.44, 0.74, 17.27], [-7.0, 0.73, 18.92], [-8.77, 3.6, 18.91], [-7.01, 3.58, 18.93], [-8.75, 0.7, 18.95], [-6.41, 5.03, 19.7], [-0.02, 2.16, 19.74], [-0.0, 5.01, 19.75], [-6.45, 2.15, 19.76], [-6.99, 2.09, 21.46], [-8.74, 5.03, 21.4], [-7.0, 5.06, 21.43], [-8.73, 2.16, 21.49], [-6.42, 3.57, 22.23], [-0.12, 0.72, 21.98], [0.0, 3.62, 22.25], [-6.36, 0.68, 22.11], [-9.09, 2.57, 41.47], [-9.09, 4.3, 40.01], [-1.3, 1.47, 40.1], [-9.09, 0.46, 39.09], [-1.3, 3.39, 38.95], [-9.09, 2.35, 38.0], [-1.3, 5.29, 38.01], [-1.3, 5.27, 35.95], [-9.09, 2.41, 35.95], [-1.3, 5.29, 33.88], [-9.09, 2.42, 33.88], [-1.3, 1.45, 32.85], [-9.09, 4.32, 32.85], [-1.3, 3.35, 31.83], [-9.09, 0.48, 31.83], [-9.09, 0.49, 29.76], [-1.3, 3.36, 29.76], [-9.1, 0.49, 27.69], [-1.29, 3.38, 27.66], [-9.11, 2.35, 26.61], [-1.32, 5.28, 26.68], [-9.03, 4.27, 25.54], [-1.31, 1.41, 25.66], [-7.67, 3.85, 24.05], [-2.86, 2.57, 41.47], [-2.86, 4.3, 40.01], [-4.42, 1.47, 40.1], [-2.86, 0.46, 39.09], [-4.42, 3.39, 38.95], [-2.86, 2.35, 38.0], [-4.42, 5.29, 38.01], [-4.42, 5.27, 35.95], [-2.86, 2.41, 35.95], [-4.42, 5.29, 33.88], [-2.86, 2.42, 33.88], [-4.42, 1.45, 32.85], [-2.86, 4.32, 32.85], [-4.42, 3.35, 31.83], [-2.86, 0.48, 31.83], [-2.86, 0.49, 29.76], [-4.42, 3.36, 29.76], [-2.86, 0.51, 27.69], [-4.41, 3.38, 27.69], [-2.84, 2.42, 26.58], [-4.41, 5.25, 26.71], [-2.89, 4.35, 25.64], [-4.44, 1.42, 25.67], [-2.63, 0.1, 24.05], [-5.97, 2.57, 41.47], [-5.97, 4.3, 40.01], [-7.53, 1.47, 40.1], [-5.97, 0.46, 39.09], [-7.53, 3.39, 38.95], [-5.97, 2.35, 38.0], [-7.53, 5.29, 38.01], [-7.53, 5.27, 35.95], [-5.97, 2.41, 35.95], [-7.53, 5.29, 33.88], [-5.97, 2.42, 33.88], [-7.53, 1.45, 32.85], [-5.97, 4.32, 32.85], [-7.53, 3.35, 31.83], [-5.97, 0.48, 31.83], [-5.97, 0.49, 29.76], [-7.53, 3.36, 29.76], [-5.97, 0.51, 27.71], [-7.56, 3.39, 27.7], [-5.99, 2.42, 26.74], [-7.53, 5.3, 26.74], [-6.04, 4.3, 25.6], [-7.5, 1.45, 25.66], [-5.78, 0.81, 24.14]], "largest_force_eV_per_A": 0.066}, "notes_on_the_results": {"warnings": ["Alone, the slab of BeSiN₂ has states deep in its gap, as a face that isn't fully reconstructed does. Its bare levels, the dipole and the work may therefore be far from a real surface's, and so may the line-up where the crystals hardly bond.", "Alone, the slab of AgScO₂ has states deep in its gap, as a face that isn't fully reconstructed does. Its bare levels, the dipole and the work may therefore be far from a real surface's, and so may the line-up where the crystals hardly bond.", "The joined cell has rearranged, moving an atom of Ag in AgScO₂ by 2.3 Å, and another search could end elsewhere.", "Alone, the slab of AgScO₂ has rearranged, moving an atom of Ag by 1.8 Å, much as in the joined cell. Its bare levels are that slab's, and the work is measured against it."]}, "run_times": ["structure search with the learned potential PET-MAD and D3 (184 atoms): 469 s on 16 vCPUs (AMD EPYC).", "r²SCAN+rVV10 potentials and edges of a bulk crystal in our DFT code, 2 runs (4 to 16 atoms): 5 to 6 s each on 16 vCPUs (AMD EPYC).", "HSE06 band edges of a bulk crystal in our DFT code, 2 runs (4 to 16 atoms): 7 to 9 s each on 16 vCPUs (AMD EPYC).", "r²SCAN+rVV10 relaxation of a slab in our DFT code, 3 runs (72 to 184 atoms): 63 to 638 s each on 16 vCPUs (Intel Xeon).", "r²SCAN+rVV10 single point of a slab in our DFT code, 3 runs (72 to 184 atoms): 21 to 111 s each on 16 vCPUs (AMD EPYC, Intel Xeon)."]}